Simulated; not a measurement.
{"formula": "MgMn2O8", "space_group": "P-3m1", "property": "lattice thermal conductivity", "of": {"temperature_K": 300}, "method": {"name": "harmonic phonons by finite displacements in r²SCAN+rVV10", "program": "Our DFT code for the forces and phonopy 4.13 for the interpolation, with our own scripts for the force constants and sums", "known_error": "In our tests of r²SCAN, 11 of 136 crystals with a measured structure had an imaginary mode, and in 7 crystals whose lowest mode was at 20i to 73i cm⁻¹, VASP's lay within 9 cm⁻¹ of it."}, "notes": ["The remaining notes are on the crystal's structure and ground state.", "The gap in r²SCAN+rVV10 is typically 20 to 30% too narrow, by our tests."], "caution": "Some of these results are doubtful; see the notes after them.", "structure": {"cell": {"a": 5.574, "c": 5.322}, "sites": [["Mg", "1a", 0, 0, 0], ["Mn", "2d", "1/3", "2/3", 0.3129], ["O", "2d", "1/3", "2/3", 0.6073], ["O", "6i", 0.1763, 0.8237, 0.2164]], "relaxed_in": "r²SCAN+rVV10", "starting_structure": "a guess, made by putting other elements into another crystal's structure, and relaxing or resizing it with learned potentials"}, "values": {"conductivity_W_per_m_K": null}, "ground_state": {"method": "r²SCAN+rVV10", "program": "our DFT code", "energy_above_hull_meV_per_atom": 225, "magnetic_order": "none"}, "notes_on_the_results": {"notes": ["No conductivity was calculated, since the Boltzmann equation needs every phonon to be real.", "There are imaginary modes at 1 of the 4 wavevectors that were calculated. The lowest calculated mode is 47i cm⁻¹ at Γ. It has 91% of its kinetic energy on O. O moves furthest. So the crystal would distort at 0 K, unless zero-point motion prevents it. Heat can make such a structure stable, which harmonic phonons can't show.", "The remaining notes are on the crystal's structure and ground state.", "The crystal's relaxation moved far from the starting structure."]}, "run_times": {"this_property": ["Our DFT code, r²SCAN+rVV10 single point (11 atoms, 6×6×6 k-mesh): 14 s on 4 vCPUs (AMD EPYC).", "Our DFT code, r²SCAN+rVV10 single point, 37 runs: from 9 s (11 atoms, 6×6×6 k-mesh) to 27 s (22 atoms, 108 k-points) on 16 vCPUs (AMD EPYC), summing to 11 min.", "Our DFT code, r²SCAN DFPT permittivity and Born charges with their ground state (11 atoms, 5×5×5 k-mesh, further k-points of its own for the field's response): 13 s on 16 vCPUs (AMD EPYC).", "phonopy, phonon spectrum and thermal properties from given force constants (11 atoms): 10 s on 4 vCPUs (Intel Xeon).", "phonopy, phonon density of states from given force constants (11 atoms): 4 s on 4 vCPUs (Intel Xeon).", "Together these used 3.0 vCPU-hours."]}}